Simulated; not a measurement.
{"series": "added HX (2.8 per nm², or 3/4 for each (1×1) cell of the unreconstructed face), on a rearranged form of bare monoclinic ZrO₂(001)", "what_changes": "the halogen X", "about": "These values are gathered from the members' own records, and the series may have further members that aren't given here. A pair of members is compared in the methods that have both. The methods disagree on it if two put it in opposite orders, each by more than any stated margin, and it's otherwise too close to tell if one is within that margin. Signs are counted likewise. A percentage is null where the mean size is within the margin. Agreement between methods doesn't show that they're right.", "quantities": [{"quantity": "the mean energy of HX(g) → HX(surface, split or whole), in eV", "methods_and_checks": ["r²SCAN+rVV10, on the lowest structures that a search on learned potentials and DFT's relaxations found. A mean or a change counts from the starting surface. RPBE, rev-vdW-DF2 and HSE06 are single points on the r²SCAN+rVV10 structures and lattice, and of those only rev-vdW-DF2 has dispersion. The cell keeps the untreated lattice, so a modified layer can be strained. Energies have no zero-point, thermal or spin–orbit terms, and none is a barrier. These values haven't been checked against measurements. The starting surface is a rearranged form, which a search with nothing added found below the surface as it was first made."], "members": [{"member": "F", "note": "Back bonds broken in the cell: 1. Added atoms that lie beneath a neighbour, other than H on N, O or a halogen: 0. Still whole: 0 of the 3 HF. New bonds among the surface's own atoms: 1 Zr–O. A structure with no broken back bond, and no added atom beneath a neighbour, is within 0.01 eV for each added atom, which is too near to rank.", "r²SCAN+rVV10": -2.47, "RPBE": -1.61, "rev-vdW-DF2": -2.18, "HSE06": -2.09}, {"member": "Cl", "note": "Back bonds broken in the cell: 1. Added atoms that lie beneath a neighbour, other than H on N, O or a halogen: 0. Still whole: 0 of the 3 HCl. New bonds among the surface's own atoms: 1 Zr–O.", "r²SCAN+rVV10": -2.18, "RPBE": -1.2, "rev-vdW-DF2": -1.91, "HSE06": -1.76}, {"member": "Br", "note": "Back bonds broken in the cell: 1. Added atoms that lie beneath a neighbour, other than H on N, O or a halogen: 0. Still whole: 0 of the 3 HBr. New bonds among the surface's own atoms: 1 Zr–O.", "r²SCAN+rVV10": -2.19, "RPBE": -1.15, "rev-vdW-DF2": -1.89, "HSE06": -1.75}], "agreement": {"margin": 0.03, "all methods": {"on_each_member's_sign": {"agree": 3, "disagree": 0}, "on_each_pair's_order": {"agree": 2, "disagree": 0, "too_close_to_tell": 1}}, "RPBE against r²SCAN+rVV10": {"on_each_member's_sign": {"agree": 3, "disagree": 0}, "on_each_pair's_order": {"agree": 2, "disagree": 0, "too_close_to_tell": 1}, "mean_difference": 0.96, "mean_absolute_difference_as_percent_of_the_mean_size": 42.1, "mean_absolute_difference_in_changes_between_members_as_percent_of_their_mean_size": 62.1}, "rev-vdW-DF2 against r²SCAN+rVV10": {"on_each_member's_sign": {"agree": 3, "disagree": 0}, "on_each_pair's_order": {"agree": 2, "disagree": 0, "too_close_to_tell": 1}, "mean_difference": 0.287, "mean_absolute_difference_as_percent_of_the_mean_size": 12.6, "mean_absolute_difference_in_changes_between_members_as_percent_of_their_mean_size": 10.3}, "HSE06 against r²SCAN+rVV10": {"on_each_member's_sign": {"agree": 3, "disagree": 0}, "on_each_pair's_order": {"agree": 2, "disagree": 0, "too_close_to_tell": 1}, "mean_difference": 0.413, "mean_absolute_difference_as_percent_of_the_mean_size": 18.1, "mean_absolute_difference_in_changes_between_members_as_percent_of_their_mean_size": 20.7}}}, {"quantity": "the rise of the vacuum level over the slab's inside, in eV", "methods_and_checks": ["r²SCAN+rVV10, on the lowest structures that a search on learned potentials and DFT's relaxations found. A mean or a change counts from the starting surface. RPBE, rev-vdW-DF2 and HSE06 are single points on the r²SCAN+rVV10 structures and lattice, and of those only rev-vdW-DF2 has dispersion. The cell keeps the untreated lattice, so a modified layer can be strained. Energies have no zero-point, thermal or spin–orbit terms, and none is a barrier. These values haven't been checked against measurements. The starting surface is a rearranged form, which a search with nothing added found below the surface as it was first made. A rebuilt layer's shift of levels depends on the structure that its search ended in, which all the methods share. In 76 such layers a second search moved it by a mean 22% (0.24 eV) in r²SCAN+rVV10, and by up to 2 eV, with a change of sign. It moved 78 plain overlayers' shifts by a mean 4%, and seven of those by 0.05 to 0.5 eV."], "members": [{"member": "F", "r²SCAN+rVV10": -0.37, "RPBE": -0.34, "rev-vdW-DF2": -0.36, "HSE06": -0.39}, {"member": "Cl", "r²SCAN+rVV10": 0.03, "RPBE": 0.07, "rev-vdW-DF2": 0.0, "HSE06": 0.02}, {"member": "Br", "r²SCAN+rVV10": 0.12, "RPBE": 0.14, "rev-vdW-DF2": 0.06, "HSE06": 0.1}], "agreement": {"margin": 0.03, "all methods": {"on_each_member's_sign": {"agree": 2, "disagree": 0, "too_close_to_tell": 1}, "on_each_pair's_order": {"agree": 3, "disagree": 0}}, "RPBE against r²SCAN+rVV10": {"on_each_member's_sign": {"agree": 2, "disagree": 0, "too_close_to_tell": 1}, "on_each_pair's_order": {"agree": 3, "disagree": 0}, "mean_difference": 0.03, "mean_absolute_difference_as_percent_of_the_mean_size": 17.3, "mean_absolute_difference_in_changes_between_members_as_percent_of_their_mean_size": 4.1}, "rev-vdW-DF2 against r²SCAN+rVV10": {"on_each_member's_sign": {"agree": 2, "disagree": 0, "too_close_to_tell": 1}, "on_each_pair's_order": {"agree": 3, "disagree": 0}, "mean_difference": -0.0267, "mean_absolute_difference_as_percent_of_the_mean_size": 19.2, "mean_absolute_difference_in_changes_between_members_as_percent_of_their_mean_size": 14.3}, "HSE06 against r²SCAN+rVV10": {"on_each_member's_sign": {"agree": 2, "disagree": 0, "too_close_to_tell": 1}, "on_each_pair's_order": {"agree": 3, "disagree": 0}, "mean_difference": -0.0167, "mean_absolute_difference_as_percent_of_the_mean_size": 9.6, "mean_absolute_difference_in_changes_between_members_as_percent_of_their_mean_size": 2.0}}}, {"quantity": "the energy to take off H₂O(g), in eV", "methods_and_checks": ["r²SCAN+rVV10. Each value is one local removal from the lowest structure that a search found, with ligands from within 5 Å. What stays behind was only relaxed, so a value is an upper bound, and can jump by several eV between members with the atom that was within reach and how well its hole heals. All the methods share those structures, so their agreement doesn't make such a jump a trend in etching. None has been checked against a measurement. RPBE, rev-vdW-DF2 and HSE06 are single points on the r²SCAN+rVV10 structures and lattice, and of those only rev-vdW-DF2 has dispersion. The cell keeps the untreated lattice, so a modified layer can be strained. Energies have no zero-point, thermal or spin–orbit terms, and none is a barrier."], "members": [{"member": "F", "note": "Bonds cut: 2 Zr–O and 2 O–H. It had none of its 2 ligands, and took 2 from other atoms.", "r²SCAN+rVV10": 2.1, "RPBE": 1.13, "rev-vdW-DF2": 1.82, "HSE06": 1.75}, {"member": "Cl", "note": "Bonds cut: 2 Zr–O and 2 O–H. It had none of its 2 ligands, and took 2 from other atoms.", "r²SCAN+rVV10": 2.05, "RPBE": 1.13, "rev-vdW-DF2": 1.81, "HSE06": 1.67}, {"member": "Br", "note": "Bonds cut: 2 Zr–O and 2 O–H. It had none of its 2 ligands, and took 2 from other atoms.", "r²SCAN+rVV10": 2.05, "RPBE": 1.15, "rev-vdW-DF2": 1.81, "HSE06": 1.68}], "agreement": {"margin": 0.03, "all methods": {"on_each_member's_sign": {"agree": 3, "disagree": 0}, "on_each_pair's_order": {"agree": 0, "disagree": 0, "too_close_to_tell": 3}}, "RPBE against r²SCAN+rVV10": {"on_each_member's_sign": {"agree": 3, "disagree": 0}, "on_each_pair's_order": {"agree": 0, "disagree": 0, "too_close_to_tell": 3}, "mean_difference": -0.93, "mean_absolute_difference_as_percent_of_the_mean_size": 45.0, "mean_absolute_difference_in_changes_between_members_as_percent_of_their_mean_size": 140.0}, "rev-vdW-DF2 against r²SCAN+rVV10": {"on_each_member's_sign": {"agree": 3, "disagree": 0}, "on_each_pair's_order": {"agree": 0, "disagree": 0, "too_close_to_tell": 3}, "mean_difference": -0.253, "mean_absolute_difference_as_percent_of_the_mean_size": 12.3, "mean_absolute_difference_in_changes_between_members_as_percent_of_their_mean_size": 80.0}, "HSE06 against r²SCAN+rVV10": {"on_each_member's_sign": {"agree": 3, "disagree": 0}, "on_each_pair's_order": {"agree": 2, "disagree": 0, "too_close_to_tell": 1}, "mean_difference": -0.367, "mean_absolute_difference_as_percent_of_the_mean_size": 17.7, "mean_absolute_difference_in_changes_between_members_as_percent_of_their_mean_size": 60.0}}}]}